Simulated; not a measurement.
{"series": "Thermal ALD from Ir(acac)3 and O3", "what_changes": "the film or its face", "about": "These values are gathered from the members' own records, and the series may have further members that aren't given here. A pair of members is compared in the methods that have both. The methods disagree on it if two put it in opposite orders, each by more than any stated margin, and it's otherwise too close to tell if one is within that margin. Signs are counted likewise. A percentage is null where the mean size is within the margin. Agreement between methods doesn't show that they're right.", "quantities": [{"quantity": "the lowest temperature at which the film grows, limited or not, in K", "methods_and_checks": ["Our own mean-field simulations of thermal ALD on one face of the film, every 25 °C from 50 to 650 °C, with rate constants from plane-wave DFT: rev-vdW-DF2's structures and vibrations, and each functional's single points. Doses are 10 Pa of the precursor for 2 s and 100 Pa of each co-reactant for 10 s. optB88-vdW is close kin to rev-vdW-DF2, and RPBE has no dispersion, which can give a molecule a false barrier to landing. The model has only the film's own surface and buries free carbon only where a quantity says so, so it can miss the decomposition that ends a real window. It assumes that by-products never return, so that an uphill cycle can run, that a dose of Si or B limits itself, and that just one layer of a compound film can react in a cycle, and mixes freely. It also assumes that H and a co-reactant's own species don't crowd the precursor's, though in DFT's layers they do. Many windows rest on that, so a note gives rev-vdW-DF2's value with shared crowding where it differs. Each cycle has its own list of steps, whose choice can change a carbon-bearing precursor's growth hundreds of times, and decide whether there is any. A full layer can jam, since a step's products need their whole size in it, which can give a false lack of growth. Growth can be very sensitive to those sizes: making one residue 7% smaller cut one cycle's a hundredfold, and giving fragments that differ only in H their own sizes, in place of one, moved some onsets by over 200 K, in several functionals alike. Growth counts as the film's where it's near its composition, the precursor doesn't go on depositing with its residues, and no one foreign solid stays favoured, with over one atom a nm² of its foreign elements on the face, through all the doses (in unlimited growth, the precursor's) of the last cycle, or of most of the last ones where they swing. One usually is after some dose, so a real film may be impure. Growth doesn't count as self-limited where a longer dose of the precursor, or of a co-reactant with Al or Zn, was found to raise the deposit steeply, to several layers. All four functionals put every checked deposition from a halide, a carbonyl or RuO4 too far uphill, by about half of its enthalpy's mean size, so a lack of growth, or etching, may be false even where they agree. This model missed our pass mark against published processes (70% of each outcome right, and temperatures within 50 K, better than guessing their median and 75% in order). So did an earlier version, whose cases guided its changes. It ran at its own doses, on flat faces, and is fitted to no case, but wasn't built blind to any. Growth counted, self-limited or not, at any temperature that the paper tried, unless one foreign solid stayed favoured. The figures are rev-vdW-DF2's. Its new cases are too few for a pass. Of 6 processes that grew the metal, it grew it in 3, but all of those are just old cases with one more dose. In 6 that grew an oxide or a nitride, it grew no metal, but nothing else either. For 7 precursors, its temperatures of decomposition were a mean 219 K from the published ones (42% of the absolute temperature; +162 K with its sign), or 120 K (23%; +40 K) if their carbon can become graphite, against 85 K for guessing their median. Many of the published ones are only upper bounds, and one is disputed. On the old cases, which are no test of the changes, it grew the metal in 19 of the 24 that did (RPBE in 4, and rev-vdW-DF2 in 2 if every adsorbate crowds every other), and wrongly in 3 of the 11 that didn't. It was off by 78 K (16%; +58 K) in 18 lowest reported temperatures of growth, against 47 K for guessing, and by 267 K (50%; +255 K) in 8 of decomposition, or 126 K (24%; +37 K) with graphite, against 86 K. Temperatures outside 50 to 650 °C count as those ends, and without graphite 9 of the 15 precursors didn't decompose below 650 °C. Most of the processes that grew the metal burn the ligands of Ru, Rh or Ir, and none confirms the model's growth from a chloride, or of a silicide or an aluminide. The model also missed our pass mark on published processes for Co, Cu, Ni, Pt, W and four nitrides, with no silicide or aluminide among them. They were listed beforehand, but the model was then changed after runs on closely related cycles, and a few weren't calculated. In rev-vdW-DF2 it grew the metal in 13 of 15 that did (7 if every adsorbate crowds every other, and 4 in RPBE), though two of those were only a Cu precursor's own decomposition. The count stayed at 13 until more of nitrogen's steps were added, which made it 14, but that came after these results had been seen, so the gain is no test. It grew the metal in just 2 of 12 more that had been set aside as poorer tests. It grew a conducting nitride in 2 of 10 that did, and only from 450 °C. Of 28 that gave an oxide, another nitride or nothing, it wrongly grew the conductor in 11 (4 with that crowding), and nothing in 14. With O₂ or O₃ as the only co-reactant, all 12 processes of Co, Cu, Ni and W really gave oxides, but it gave the metal in 7. It was off by a mean 122 K (23% of the absolute temperature; +89 K with its sign) in 11 lowest reported temperatures of growth, most of all on the nitrides, against 79 K for guessing their median. In 11 temperatures of decomposition, many only bounds and none on Cu or Ni, it was off by 264 K (51%; +264 K), or 135 K (26%; +84 K) with graphite, against 66 K. Those figures count as 650 °C the 2 that didn't grow below that, and the 7 that didn't decompose (1 with graphite)."], "members": [{"member": "Ir(100)", "note": "None up to 923 K in RPBE. With shared crowding, none. At 225 °C rev-vdW-DF2 favours solid C after Ir(acac)3, by 0.59 eV an atom; and IrO2 after O3, by 0.49 eV an atom. The model keeps such atoms on top, for another dose to remove, so a real film may be less pure, or that solid. The precursor's carbon has no sink in the model's main runs, so any that stays shuts the face, and limits the growth by assumption. A lack of deposition by the precursor alone, or a window's upper end, is therefore no sign that it's stable. In the other limit, if its carbon can also become graphite with no barrier, which may be too easy, the precursor alone first goes on depositing at 250 °C in rev-vdW-DF2. Only bare C atoms and chains become graphite, so any other fragments can jam the face, and delay that by over 100 K. IrO2 or IrO3 leaves as fast as its vapour pressure in the model allows at 325 to 650 °C in rev-vdW-DF2; 500 to 650 °C in r²SCAN+rVV10; 350 to 650 °C in optB88-vdW. That rate is an upper bound, and the pressure can be several powers of ten off, so any etching, onset or end of growth there is unsure. Up to 400 °C the film is etched as IrO3 in only some functionals (375 to 400 °C in rev-vdW-DF2; 400 °C in optB88-vdW; 50 to 400 °C in RPBE), so that may be their error. At 50 °C that gas's vapour pressure is about 1e-21 Pa in rev-vdW-DF2, 1e-30 Pa in r²SCAN+rVV10, 1e-22 Pa in optB88-vdW and 1e2 Pa in RPBE. Near or below the simulated amounts of C*, DFT's layers rebuild the face or react, so their saturation is unsure, and a real face may go on reacting.", "rev-vdW-DF2": 348.0, "r²SCAN+rVV10": 398.0, "optB88-vdW": 348.0}, {"member": "Ir(111)", "note": "None up to 923 K in RPBE. With shared crowding, none. The cycles already deposit from 423 K in rev-vdW-DF2 (solid IrO2) and 398 K in r²SCAN+rVV10 (solid IrO2), and only the favouring of that solid keeps this from counting. How much of it would form wasn't calculated. At 275 °C rev-vdW-DF2 favours solid C after Ir(acac)3, by 0.81 eV an atom; and IrO2 after O3, by 1.02 eV an atom. The model keeps such atoms on top, for another dose to remove, so a real film may be less pure, or that solid. The precursor's carbon has no sink in the model's main runs, so any that stays shuts the face, and limits the growth by assumption. A lack of deposition by the precursor alone, or a window's upper end, is therefore no sign that it's stable. In the other limit, if its carbon can also become graphite with no barrier, which may be too easy, the precursor alone first goes on depositing at 225 °C in rev-vdW-DF2. Only bare C atoms and chains become graphite, so any other fragments can jam the face, and delay that by over 100 K. IrO2 or IrO3 leaves as fast as its vapour pressure in the model allows at 325 to 350 and 425 to 650 °C in rev-vdW-DF2; 500 to 650 °C in r²SCAN+rVV10; 325 to 650 °C in optB88-vdW. That rate is an upper bound, and the pressure can be several powers of ten off, so any etching, onset or end of growth there is unsure. Up to 400 °C the film is etched as IrO3 in only some functionals (400 °C in rev-vdW-DF2; 400 °C in optB88-vdW; 50 to 400 °C in RPBE), so that may be their error. At 50 °C that gas's vapour pressure is about 1e-21 Pa in rev-vdW-DF2, 1e-30 Pa in r²SCAN+rVV10, 1e-22 Pa in optB88-vdW and 1e2 Pa in RPBE. Near or below the simulated amounts of O*, DFT's layers rebuild the face or react, so their saturation is unsure, and a real face may go on reacting.", "rev-vdW-DF2": 448.0, "r²SCAN+rVV10": 498.0, "optB88-vdW": 473.0}, {"member": "Ir(211)", "note": "None up to 923 K in RPBE. With shared crowding, none. At 300 °C rev-vdW-DF2 favours solid C after Ir(acac)3, by 0.64 eV an atom; and IrO2 after O3, by 1.06 eV an atom. The model keeps such atoms on top, for another dose to remove, so a real film may be less pure, or that solid. In the model all sites are alike, and each fragment and top has the best place that was found, so on this face every site can act as the step's edge, and the terraces have no paths of their own. The precursor's carbon has no sink in the model's main runs, so any that stays shuts the face, and limits the growth by assumption. A lack of deposition by the precursor alone, or a window's upper end, is therefore no sign that it's stable. In the other limit, if its carbon can also become graphite with no barrier, which may be too easy, the precursor alone first goes on depositing at 250 °C in rev-vdW-DF2. Only bare C atoms and chains become graphite, so any other fragments can jam the face, and delay that by over 100 K. IrO2 or IrO3 leaves as fast as its vapour pressure in the model allows at 325 and 400 to 650 °C in rev-vdW-DF2; 500 to 650 °C in r²SCAN+rVV10; 325 to 650 °C in optB88-vdW; 75 °C in RPBE. That rate is an upper bound, and the pressure can be several powers of ten off, so any etching, onset or end of growth there is unsure. Up to 400 °C the film is etched as IrO3 in only some functionals (400 °C in rev-vdW-DF2; 400 °C in optB88-vdW; 50 to 400 °C in RPBE), so that may be their error. At 50 °C that gas's vapour pressure is about 1e-21 Pa in rev-vdW-DF2, 1e-30 Pa in r²SCAN+rVV10, 1e-22 Pa in optB88-vdW and 1e2 Pa in RPBE. In rev-vdW-DF2 at 50 to 75 and 150 to 475 °C the cycles leave over 1.5 units of adsorbed oxide on each nm². It's crowded by its footprint, a rough rule on which the growth can depend strongly. Near or below the simulated amounts of O*, DFT's layers rebuild the face or react, so their saturation is unsure, and a real face may go on reacting.", "rev-vdW-DF2": 473.0, "r²SCAN+rVV10": 448.0, "optB88-vdW": 498.0}], "agreement": {"margin": 25.0, "all methods": {"on_each_member's_sign": {"agree": 3, "disagree": 0}, "on_each_pair's_order": {"agree": 2, "disagree": 0, "too_close_to_tell": 1}}, "r²SCAN+rVV10 against rev-vdW-DF2": {"on_each_member's_sign": {"agree": 3, "disagree": 0}, "on_each_pair's_order": {"agree": 2, "disagree": 0, "too_close_to_tell": 1}, "mean_difference": 25.0, "mean_absolute_difference_as_percent_of_the_mean_size": 9.9, "mean_absolute_difference_in_changes_between_members_as_percent_of_their_mean_size": 60.0}, "optB88-vdW against rev-vdW-DF2": {"on_each_member's_sign": {"agree": 3, "disagree": 0}, "on_each_pair's_order": {"agree": 2, "disagree": 0, "too_close_to_tell": 1}, "mean_difference": 16.7, "mean_absolute_difference_as_percent_of_the_mean_size": 3.9, "mean_absolute_difference_in_changes_between_members_as_percent_of_their_mean_size": 20.0}}}, {"quantity": "the lowest temperature at which one dose of the precursor by itself leaves a C atom a nm² in broken ligands, in K", "methods_and_checks": ["Our own mean-field simulations of thermal ALD on one face of the film, every 25 °C from 50 to 650 °C, with rate constants from plane-wave DFT: rev-vdW-DF2's structures and vibrations, and each functional's single points. Doses are 10 Pa of the precursor for 2 s and 100 Pa of each co-reactant for 10 s. optB88-vdW is close kin to rev-vdW-DF2, and RPBE has no dispersion, which can give a molecule a false barrier to landing. The model has only the film's own surface and buries free carbon only where a quantity says so, so it can miss the decomposition that ends a real window. It assumes that by-products never return, so that an uphill cycle can run, that a dose of Si or B limits itself, and that just one layer of a compound film can react in a cycle, and mixes freely. It also assumes that H and a co-reactant's own species don't crowd the precursor's, though in DFT's layers they do. Many windows rest on that, so a note gives rev-vdW-DF2's value with shared crowding where it differs. Each cycle has its own list of steps, whose choice can change a carbon-bearing precursor's growth hundreds of times, and decide whether there is any. A full layer can jam, since a step's products need their whole size in it, which can give a false lack of growth. Growth can be very sensitive to those sizes: making one residue 7% smaller cut one cycle's a hundredfold, and giving fragments that differ only in H their own sizes, in place of one, moved some onsets by over 200 K, in several functionals alike. Growth counts as the film's where it's near its composition, the precursor doesn't go on depositing with its residues, and no one foreign solid stays favoured, with over one atom a nm² of its foreign elements on the face, through all the doses (in unlimited growth, the precursor's) of the last cycle, or of most of the last ones where they swing. One usually is after some dose, so a real film may be impure. Growth doesn't count as self-limited where a longer dose of the precursor, or of a co-reactant with Al or Zn, was found to raise the deposit steeply, to several layers. All four functionals put every checked deposition from a halide, a carbonyl or RuO4 too far uphill, by about half of its enthalpy's mean size, so a lack of growth, or etching, may be false even where they agree. This model missed our pass mark against published processes (70% of each outcome right, and temperatures within 50 K, better than guessing their median and 75% in order). So did an earlier version, whose cases guided its changes. It ran at its own doses, on flat faces, and is fitted to no case, but wasn't built blind to any. Growth counted, self-limited or not, at any temperature that the paper tried, unless one foreign solid stayed favoured. The figures are rev-vdW-DF2's. Its new cases are too few for a pass. Of 6 processes that grew the metal, it grew it in 3, but all of those are just old cases with one more dose. In 6 that grew an oxide or a nitride, it grew no metal, but nothing else either. For 7 precursors, its temperatures of decomposition were a mean 219 K from the published ones (42% of the absolute temperature; +162 K with its sign), or 120 K (23%; +40 K) if their carbon can become graphite, against 85 K for guessing their median. Many of the published ones are only upper bounds, and one is disputed. On the old cases, which are no test of the changes, it grew the metal in 19 of the 24 that did (RPBE in 4, and rev-vdW-DF2 in 2 if every adsorbate crowds every other), and wrongly in 3 of the 11 that didn't. It was off by 78 K (16%; +58 K) in 18 lowest reported temperatures of growth, against 47 K for guessing, and by 267 K (50%; +255 K) in 8 of decomposition, or 126 K (24%; +37 K) with graphite, against 86 K. Temperatures outside 50 to 650 °C count as those ends, and without graphite 9 of the 15 precursors didn't decompose below 650 °C. Most of the processes that grew the metal burn the ligands of Ru, Rh or Ir, and none confirms the model's growth from a chloride, or of a silicide or an aluminide. The model also missed our pass mark on published processes for Co, Cu, Ni, Pt, W and four nitrides, with no silicide or aluminide among them. They were listed beforehand, but the model was then changed after runs on closely related cycles, and a few weren't calculated. In rev-vdW-DF2 it grew the metal in 13 of 15 that did (7 if every adsorbate crowds every other, and 4 in RPBE), though two of those were only a Cu precursor's own decomposition. The count stayed at 13 until more of nitrogen's steps were added, which made it 14, but that came after these results had been seen, so the gain is no test. It grew the metal in just 2 of 12 more that had been set aside as poorer tests. It grew a conducting nitride in 2 of 10 that did, and only from 450 °C. Of 28 that gave an oxide, another nitride or nothing, it wrongly grew the conductor in 11 (4 with that crowding), and nothing in 14. With O₂ or O₃ as the only co-reactant, all 12 processes of Co, Cu, Ni and W really gave oxides, but it gave the metal in 7. It was off by a mean 122 K (23% of the absolute temperature; +89 K with its sign) in 11 lowest reported temperatures of growth, most of all on the nitrides, against 79 K for guessing their median. In 11 temperatures of decomposition, many only bounds and none on Cu or Ni, it was off by 264 K (51%; +264 K), or 135 K (26%; +84 K) with graphite, against 66 K. Those figures count as 650 °C the 2 that didn't grow below that, and the 7 that didn't decompose (1 with graphite)."], "members": [{"member": "Ir(100)", "note": "None up to 923 K in RPBE. Perhaps lower in rev-vdW-DF2, r²SCAN+rVV10 and optB88-vdW. The precursor's carbon has no sink in the model's main runs, so any that stays shuts the face, and limits the growth by assumption. A lack of deposition by the precursor alone, or a window's upper end, is therefore no sign that it's stable. In the other limit, if its carbon can also become graphite with no barrier, which may be too easy, the precursor alone first goes on depositing at 250 °C in rev-vdW-DF2. Only bare C atoms and chains become graphite, so any other fragments can jam the face, and delay that by over 100 K. Near or below the simulated amounts of C*, DFT's layers rebuild the face or react, so their saturation is unsure, and a real face may go on reacting.", "rev-vdW-DF2": 323.0, "r²SCAN+rVV10": 323.0, "optB88-vdW": 323.0}, {"member": "Ir(111)", "note": "None up to 923 K in RPBE. Perhaps lower in rev-vdW-DF2, r²SCAN+rVV10 and optB88-vdW. The precursor's carbon has no sink in the model's main runs, so any that stays shuts the face, and limits the growth by assumption. A lack of deposition by the precursor alone, or a window's upper end, is therefore no sign that it's stable. In the other limit, if its carbon can also become graphite with no barrier, which may be too easy, the precursor alone first goes on depositing at 225 °C in rev-vdW-DF2. Only bare C atoms and chains become graphite, so any other fragments can jam the face, and delay that by over 100 K. Near or below the simulated amounts of O*, DFT's layers rebuild the face or react, so their saturation is unsure, and a real face may go on reacting.", "rev-vdW-DF2": 323.0, "r²SCAN+rVV10": 323.0, "optB88-vdW": 323.0}, {"member": "Ir(211)", "note": "None up to 923 K in RPBE. Perhaps lower in rev-vdW-DF2, r²SCAN+rVV10 and optB88-vdW. In the model all sites are alike, and each fragment and top has the best place that was found, so on this face every site can act as the step's edge, and the terraces have no paths of their own. The precursor's carbon has no sink in the model's main runs, so any that stays shuts the face, and limits the growth by assumption. A lack of deposition by the precursor alone, or a window's upper end, is therefore no sign that it's stable. In the other limit, if its carbon can also become graphite with no barrier, which may be too easy, the precursor alone first goes on depositing at 250 °C in rev-vdW-DF2. Only bare C atoms and chains become graphite, so any other fragments can jam the face, and delay that by over 100 K. Near or below the simulated amounts of O*, DFT's layers rebuild the face or react, so their saturation is unsure, and a real face may go on reacting.", "rev-vdW-DF2": 323.0, "r²SCAN+rVV10": 323.0, "optB88-vdW": 323.0}], "agreement": {"margin": 25.0, "all methods": {"on_each_member's_sign": {"agree": 3, "disagree": 0}, "on_each_pair's_order": {"agree": 0, "disagree": 0, "too_close_to_tell": 3}}, "r²SCAN+rVV10 against rev-vdW-DF2": {"on_each_member's_sign": {"agree": 3, "disagree": 0}, "on_each_pair's_order": {"agree": 0, "disagree": 0, "too_close_to_tell": 3}, "mean_difference": 0.0, "mean_absolute_difference_as_percent_of_the_mean_size": 0.0, "mean_absolute_difference_in_changes_between_members_as_percent_of_their_mean_size": null}, "optB88-vdW against rev-vdW-DF2": {"on_each_member's_sign": {"agree": 3, "disagree": 0}, "on_each_pair's_order": {"agree": 0, "disagree": 0, "too_close_to_tell": 3}, "mean_difference": 0.0, "mean_absolute_difference_as_percent_of_the_mean_size": 0.0, "mean_absolute_difference_in_changes_between_members_as_percent_of_their_mean_size": null}}}, {"quantity": "the lowest temperature at which the precursor by itself goes on depositing if its carbon can also become graphite with no barrier, in K", "methods_and_checks": ["Our own mean-field simulations of thermal ALD on one face of the film, every 25 °C from 50 to 650 °C, with rate constants from plane-wave DFT: rev-vdW-DF2's structures and vibrations, and each functional's single points. Doses are 10 Pa of the precursor for 2 s and 100 Pa of each co-reactant for 10 s. optB88-vdW is close kin to rev-vdW-DF2, and RPBE has no dispersion, which can give a molecule a false barrier to landing. The model has only the film's own surface and buries free carbon only where a quantity says so, so it can miss the decomposition that ends a real window. It assumes that by-products never return, so that an uphill cycle can run, that a dose of Si or B limits itself, and that just one layer of a compound film can react in a cycle, and mixes freely. It also assumes that H and a co-reactant's own species don't crowd the precursor's, though in DFT's layers they do. Many windows rest on that, so a note gives rev-vdW-DF2's value with shared crowding where it differs. Each cycle has its own list of steps, whose choice can change a carbon-bearing precursor's growth hundreds of times, and decide whether there is any. A full layer can jam, since a step's products need their whole size in it, which can give a false lack of growth. Growth can be very sensitive to those sizes: making one residue 7% smaller cut one cycle's a hundredfold, and giving fragments that differ only in H their own sizes, in place of one, moved some onsets by over 200 K, in several functionals alike. Growth counts as the film's where it's near its composition, the precursor doesn't go on depositing with its residues, and no one foreign solid stays favoured, with over one atom a nm² of its foreign elements on the face, through all the doses (in unlimited growth, the precursor's) of the last cycle, or of most of the last ones where they swing. One usually is after some dose, so a real film may be impure. Growth doesn't count as self-limited where a longer dose of the precursor, or of a co-reactant with Al or Zn, was found to raise the deposit steeply, to several layers. All four functionals put every checked deposition from a halide, a carbonyl or RuO4 too far uphill, by about half of its enthalpy's mean size, so a lack of growth, or etching, may be false even where they agree. This model missed our pass mark against published processes (70% of each outcome right, and temperatures within 50 K, better than guessing their median and 75% in order). So did an earlier version, whose cases guided its changes. It ran at its own doses, on flat faces, and is fitted to no case, but wasn't built blind to any. Growth counted, self-limited or not, at any temperature that the paper tried, unless one foreign solid stayed favoured. The figures are rev-vdW-DF2's. Its new cases are too few for a pass. Of 6 processes that grew the metal, it grew it in 3, but all of those are just old cases with one more dose. In 6 that grew an oxide or a nitride, it grew no metal, but nothing else either. For 7 precursors, its temperatures of decomposition were a mean 219 K from the published ones (42% of the absolute temperature; +162 K with its sign), or 120 K (23%; +40 K) if their carbon can become graphite, against 85 K for guessing their median. Many of the published ones are only upper bounds, and one is disputed. On the old cases, which are no test of the changes, it grew the metal in 19 of the 24 that did (RPBE in 4, and rev-vdW-DF2 in 2 if every adsorbate crowds every other), and wrongly in 3 of the 11 that didn't. It was off by 78 K (16%; +58 K) in 18 lowest reported temperatures of growth, against 47 K for guessing, and by 267 K (50%; +255 K) in 8 of decomposition, or 126 K (24%; +37 K) with graphite, against 86 K. Temperatures outside 50 to 650 °C count as those ends, and without graphite 9 of the 15 precursors didn't decompose below 650 °C. Most of the processes that grew the metal burn the ligands of Ru, Rh or Ir, and none confirms the model's growth from a chloride, or of a silicide or an aluminide. The model also missed our pass mark on published processes for Co, Cu, Ni, Pt, W and four nitrides, with no silicide or aluminide among them. They were listed beforehand, but the model was then changed after runs on closely related cycles, and a few weren't calculated. In rev-vdW-DF2 it grew the metal in 13 of 15 that did (7 if every adsorbate crowds every other, and 4 in RPBE), though two of those were only a Cu precursor's own decomposition. The count stayed at 13 until more of nitrogen's steps were added, which made it 14, but that came after these results had been seen, so the gain is no test. It grew the metal in just 2 of 12 more that had been set aside as poorer tests. It grew a conducting nitride in 2 of 10 that did, and only from 450 °C. Of 28 that gave an oxide, another nitride or nothing, it wrongly grew the conductor in 11 (4 with that crowding), and nothing in 14. With O₂ or O₃ as the only co-reactant, all 12 processes of Co, Cu, Ni and W really gave oxides, but it gave the metal in 7. It was off by a mean 122 K (23% of the absolute temperature; +89 K with its sign) in 11 lowest reported temperatures of growth, most of all on the nitrides, against 79 K for guessing their median. In 11 temperatures of decomposition, many only bounds and none on Cu or Ni, it was off by 264 K (51%; +264 K), or 135 K (26%; +84 K) with graphite, against 66 K. Those figures count as 650 °C the 2 that didn't grow below that, and the 7 that didn't decompose (1 with graphite)."], "members": [{"member": "Ir(100)", "note": "No temperature can be given in RPBE. With shared crowding, 498 K. The precursor's carbon has no sink in the model's main runs, so any that stays shuts the face, and limits the growth by assumption. A lack of deposition by the precursor alone, or a window's upper end, is therefore no sign that it's stable. In the other limit, if its carbon can also become graphite with no barrier, which may be too easy, the precursor alone first goes on depositing at 250 °C in rev-vdW-DF2. Only bare C atoms and chains become graphite, so any other fragments can jam the face, and delay that by over 100 K. Near or below the simulated amounts of C*, DFT's layers rebuild the face or react, so their saturation is unsure, and a real face may go on reacting.", "rev-vdW-DF2": 523.0, "r²SCAN+rVV10": 548.0, "optB88-vdW": 523.0}, {"member": "Ir(111)", "note": "No temperature can be given in RPBE. The precursor's carbon has no sink in the model's main runs, so any that stays shuts the face, and limits the growth by assumption. A lack of deposition by the precursor alone, or a window's upper end, is therefore no sign that it's stable. In the other limit, if its carbon can also become graphite with no barrier, which may be too easy, the precursor alone first goes on depositing at 225 °C in rev-vdW-DF2. Only bare C atoms and chains become graphite, so any other fragments can jam the face, and delay that by over 100 K. Near or below the simulated amounts of O*, DFT's layers rebuild the face or react, so their saturation is unsure, and a real face may go on reacting.", "rev-vdW-DF2": 498.0, "r²SCAN+rVV10": 548.0, "optB88-vdW": 498.0}, {"member": "Ir(211)", "note": "No temperature can be given in RPBE. In the model all sites are alike, and each fragment and top has the best place that was found, so on this face every site can act as the step's edge, and the terraces have no paths of their own. The precursor's carbon has no sink in the model's main runs, so any that stays shuts the face, and limits the growth by assumption. A lack of deposition by the precursor alone, or a window's upper end, is therefore no sign that it's stable. In the other limit, if its carbon can also become graphite with no barrier, which may be too easy, the precursor alone first goes on depositing at 250 °C in rev-vdW-DF2. Only bare C atoms and chains become graphite, so any other fragments can jam the face, and delay that by over 100 K. Near or below the simulated amounts of O*, DFT's layers rebuild the face or react, so their saturation is unsure, and a real face may go on reacting.", "rev-vdW-DF2": 523.0, "r²SCAN+rVV10": 548.0, "optB88-vdW": 498.0}], "agreement": {"margin": 25.0, "all methods": {"on_each_member's_sign": {"agree": 3, "disagree": 0}, "on_each_pair's_order": {"agree": 0, "disagree": 0, "too_close_to_tell": 3}}, "r²SCAN+rVV10 against rev-vdW-DF2": {"on_each_member's_sign": {"agree": 3, "disagree": 0}, "on_each_pair's_order": {"agree": 0, "disagree": 0, "too_close_to_tell": 3}, "mean_difference": 33.3, "mean_absolute_difference_as_percent_of_the_mean_size": 6.5, "mean_absolute_difference_in_changes_between_members_as_percent_of_their_mean_size": null}, "optB88-vdW against rev-vdW-DF2": {"on_each_member's_sign": {"agree": 3, "disagree": 0}, "on_each_pair's_order": {"agree": 0, "disagree": 0, "too_close_to_tell": 3}, "mean_difference": -8.33, "mean_absolute_difference_as_percent_of_the_mean_size": 1.6, "mean_absolute_difference_in_changes_between_members_as_percent_of_their_mean_size": null}}}, {"quantity": "the width of the film's window of self-limited growth up to 400 °C, in K (25 for each temperature in it)", "methods_and_checks": ["Our own mean-field simulations of thermal ALD on one face of the film, every 25 °C from 50 to 650 °C, with rate constants from plane-wave DFT: rev-vdW-DF2's structures and vibrations, and each functional's single points. Doses are 10 Pa of the precursor for 2 s and 100 Pa of each co-reactant for 10 s. optB88-vdW is close kin to rev-vdW-DF2, and RPBE has no dispersion, which can give a molecule a false barrier to landing. The model has only the film's own surface and buries free carbon only where a quantity says so, so it can miss the decomposition that ends a real window. It assumes that by-products never return, so that an uphill cycle can run, that a dose of Si or B limits itself, and that just one layer of a compound film can react in a cycle, and mixes freely. It also assumes that H and a co-reactant's own species don't crowd the precursor's, though in DFT's layers they do. Many windows rest on that, so a note gives rev-vdW-DF2's value with shared crowding where it differs. Each cycle has its own list of steps, whose choice can change a carbon-bearing precursor's growth hundreds of times, and decide whether there is any. A full layer can jam, since a step's products need their whole size in it, which can give a false lack of growth. Growth can be very sensitive to those sizes: making one residue 7% smaller cut one cycle's a hundredfold, and giving fragments that differ only in H their own sizes, in place of one, moved some onsets by over 200 K, in several functionals alike. Growth counts as the film's where it's near its composition, the precursor doesn't go on depositing with its residues, and no one foreign solid stays favoured, with over one atom a nm² of its foreign elements on the face, through all the doses (in unlimited growth, the precursor's) of the last cycle, or of most of the last ones where they swing. One usually is after some dose, so a real film may be impure. Growth doesn't count as self-limited where a longer dose of the precursor, or of a co-reactant with Al or Zn, was found to raise the deposit steeply, to several layers. All four functionals put every checked deposition from a halide, a carbonyl or RuO4 too far uphill, by about half of its enthalpy's mean size, so a lack of growth, or etching, may be false even where they agree. This model missed our pass mark against published processes (70% of each outcome right, and temperatures within 50 K, better than guessing their median and 75% in order). So did an earlier version, whose cases guided its changes. It ran at its own doses, on flat faces, and is fitted to no case, but wasn't built blind to any. Growth counted, self-limited or not, at any temperature that the paper tried, unless one foreign solid stayed favoured. The figures are rev-vdW-DF2's. Its new cases are too few for a pass. Of 6 processes that grew the metal, it grew it in 3, but all of those are just old cases with one more dose. In 6 that grew an oxide or a nitride, it grew no metal, but nothing else either. For 7 precursors, its temperatures of decomposition were a mean 219 K from the published ones (42% of the absolute temperature; +162 K with its sign), or 120 K (23%; +40 K) if their carbon can become graphite, against 85 K for guessing their median. Many of the published ones are only upper bounds, and one is disputed. On the old cases, which are no test of the changes, it grew the metal in 19 of the 24 that did (RPBE in 4, and rev-vdW-DF2 in 2 if every adsorbate crowds every other), and wrongly in 3 of the 11 that didn't. It was off by 78 K (16%; +58 K) in 18 lowest reported temperatures of growth, against 47 K for guessing, and by 267 K (50%; +255 K) in 8 of decomposition, or 126 K (24%; +37 K) with graphite, against 86 K. Temperatures outside 50 to 650 °C count as those ends, and without graphite 9 of the 15 precursors didn't decompose below 650 °C. Most of the processes that grew the metal burn the ligands of Ru, Rh or Ir, and none confirms the model's growth from a chloride, or of a silicide or an aluminide. The model also missed our pass mark on published processes for Co, Cu, Ni, Pt, W and four nitrides, with no silicide or aluminide among them. They were listed beforehand, but the model was then changed after runs on closely related cycles, and a few weren't calculated. In rev-vdW-DF2 it grew the metal in 13 of 15 that did (7 if every adsorbate crowds every other, and 4 in RPBE), though two of those were only a Cu precursor's own decomposition. The count stayed at 13 until more of nitrogen's steps were added, which made it 14, but that came after these results had been seen, so the gain is no test. It grew the metal in just 2 of 12 more that had been set aside as poorer tests. It grew a conducting nitride in 2 of 10 that did, and only from 450 °C. Of 28 that gave an oxide, another nitride or nothing, it wrongly grew the conductor in 11 (4 with that crowding), and nothing in 14. With O₂ or O₃ as the only co-reactant, all 12 processes of Co, Cu, Ni and W really gave oxides, but it gave the metal in 7. It was off by a mean 122 K (23% of the absolute temperature; +89 K with its sign) in 11 lowest reported temperatures of growth, most of all on the nitrides, against 79 K for guessing their median. In 11 temperatures of decomposition, many only bounds and none on Cu or Ni, it was off by 264 K (51%; +264 K), or 135 K (26%; +84 K) with graphite, against 66 K. Those figures count as 650 °C the 2 that didn't grow below that, and the 7 that didn't decompose (1 with graphite)."], "members": [{"member": "Ir(100)", "note": "With shared crowding, 0 K. The precursor's own deposition leaves 175 K of rev-vdW-DF2's window if its carbon can also become graphite with no barrier. At 225 °C rev-vdW-DF2 favours solid C after Ir(acac)3, by 0.59 eV an atom; and IrO2 after O3, by 0.49 eV an atom. The model keeps such atoms on top, for another dose to remove, so a real film may be less pure, or that solid. The precursor's carbon has no sink in the model's main runs, so any that stays shuts the face, and limits the growth by assumption. A lack of deposition by the precursor alone, or a window's upper end, is therefore no sign that it's stable. In the other limit, if its carbon can also become graphite with no barrier, which may be too easy, the precursor alone first goes on depositing at 250 °C in rev-vdW-DF2. Only bare C atoms and chains become graphite, so any other fragments can jam the face, and delay that by over 100 K. IrO2 or IrO3 leaves as fast as its vapour pressure in the model allows at 325 to 650 °C in rev-vdW-DF2; 500 to 650 °C in r²SCAN+rVV10; 350 to 650 °C in optB88-vdW. That rate is an upper bound, and the pressure can be several powers of ten off, so any etching, onset or end of growth there is unsure. Up to 400 °C the film is etched as IrO3 in only some functionals (375 to 400 °C in rev-vdW-DF2; 400 °C in optB88-vdW; 50 to 400 °C in RPBE), so that may be their error. At 50 °C that gas's vapour pressure is about 1e-21 Pa in rev-vdW-DF2, 1e-30 Pa in r²SCAN+rVV10, 1e-22 Pa in optB88-vdW and 1e2 Pa in RPBE. Near or below the simulated amounts of C*, DFT's layers rebuild the face or react, so their saturation is unsure, and a real face may go on reacting.", "rev-vdW-DF2": 300.0, "r²SCAN+rVV10": 300.0, "optB88-vdW": 325.0, "RPBE": 0.0}, {"member": "Ir(111)", "note": "With shared crowding, 0 K. The precursor's own deposition leaves 75 K of rev-vdW-DF2's window if its carbon can also become graphite with no barrier. At 275 °C rev-vdW-DF2 favours solid C after Ir(acac)3, by 0.81 eV an atom; and IrO2 after O3, by 1.02 eV an atom. The model keeps such atoms on top, for another dose to remove, so a real film may be less pure, or that solid. The precursor's carbon has no sink in the model's main runs, so any that stays shuts the face, and limits the growth by assumption. A lack of deposition by the precursor alone, or a window's upper end, is therefore no sign that it's stable. In the other limit, if its carbon can also become graphite with no barrier, which may be too easy, the precursor alone first goes on depositing at 225 °C in rev-vdW-DF2. Only bare C atoms and chains become graphite, so any other fragments can jam the face, and delay that by over 100 K. IrO2 or IrO3 leaves as fast as its vapour pressure in the model allows at 325 to 350 and 425 to 650 °C in rev-vdW-DF2; 500 to 650 °C in r²SCAN+rVV10; 325 to 650 °C in optB88-vdW. That rate is an upper bound, and the pressure can be several powers of ten off, so any etching, onset or end of growth there is unsure. Up to 400 °C the film is etched as IrO3 in only some functionals (400 °C in rev-vdW-DF2; 400 °C in optB88-vdW; 50 to 400 °C in RPBE), so that may be their error. At 50 °C that gas's vapour pressure is about 1e-21 Pa in rev-vdW-DF2, 1e-30 Pa in r²SCAN+rVV10, 1e-22 Pa in optB88-vdW and 1e2 Pa in RPBE. Near or below the simulated amounts of O*, DFT's layers rebuild the face or react, so their saturation is unsure, and a real face may go on reacting.", "rev-vdW-DF2": 225.0, "r²SCAN+rVV10": 200.0, "optB88-vdW": 175.0, "RPBE": 0.0}, {"member": "Ir(211)", "note": "With shared crowding, 0 K. The precursor's own deposition leaves 50 K of rev-vdW-DF2's window if its carbon can also become graphite with no barrier. At 300 °C rev-vdW-DF2 favours solid C after Ir(acac)3, by 0.64 eV an atom; and IrO2 after O3, by 1.06 eV an atom. The model keeps such atoms on top, for another dose to remove, so a real film may be less pure, or that solid. In the model all sites are alike, and each fragment and top has the best place that was found, so on this face every site can act as the step's edge, and the terraces have no paths of their own. The precursor's carbon has no sink in the model's main runs, so any that stays shuts the face, and limits the growth by assumption. A lack of deposition by the precursor alone, or a window's upper end, is therefore no sign that it's stable. In the other limit, if its carbon can also become graphite with no barrier, which may be too easy, the precursor alone first goes on depositing at 250 °C in rev-vdW-DF2. Only bare C atoms and chains become graphite, so any other fragments can jam the face, and delay that by over 100 K. IrO2 or IrO3 leaves as fast as its vapour pressure in the model allows at 325 and 400 to 650 °C in rev-vdW-DF2; 500 to 650 °C in r²SCAN+rVV10; 325 to 650 °C in optB88-vdW; 75 °C in RPBE. That rate is an upper bound, and the pressure can be several powers of ten off, so any etching, onset or end of growth there is unsure. Up to 400 °C the film is etched as IrO3 in only some functionals (400 °C in rev-vdW-DF2; 400 °C in optB88-vdW; 50 to 400 °C in RPBE), so that may be their error. At 50 °C that gas's vapour pressure is about 1e-21 Pa in rev-vdW-DF2, 1e-30 Pa in r²SCAN+rVV10, 1e-22 Pa in optB88-vdW and 1e2 Pa in RPBE. In rev-vdW-DF2 at 50 to 75 and 150 to 475 °C the cycles leave over 1.5 units of adsorbed oxide on each nm². It's crowded by its footprint, a rough rule on which the growth can depend strongly. Near or below the simulated amounts of O*, DFT's layers rebuild the face or react, so their saturation is unsure, and a real face may go on reacting.", "rev-vdW-DF2": 200.0, "r²SCAN+rVV10": 250.0, "optB88-vdW": 175.0, "RPBE": 0.0}], "agreement": {"margin": 25.0, "all methods but RPBE": {"on_each_member's_sign": {"agree": 3, "disagree": 0}, "on_each_pair's_order": {"agree": 2, "disagree": 0, "too_close_to_tell": 1}}, "all methods": {"on_each_member's_sign": {"agree": 0, "disagree": 0, "too_close_to_tell": 3}, "on_each_pair's_order": {"agree": 0, "disagree": 0, "too_close_to_tell": 3}}, "r²SCAN+rVV10 against rev-vdW-DF2": {"on_each_member's_sign": {"agree": 3, "disagree": 0}, "on_each_pair's_order": {"agree": 2, "disagree": 0, "too_close_to_tell": 1}, "mean_difference": 8.33, "mean_absolute_difference_as_percent_of_the_mean_size": 10.3, "mean_absolute_difference_in_changes_between_members_as_percent_of_their_mean_size": 75.0}, "optB88-vdW against rev-vdW-DF2": {"on_each_member's_sign": {"agree": 3, "disagree": 0}, "on_each_pair's_order": {"agree": 2, "disagree": 0, "too_close_to_tell": 1}, "mean_difference": -16.7, "mean_absolute_difference_as_percent_of_the_mean_size": 13.8, "mean_absolute_difference_in_changes_between_members_as_percent_of_their_mean_size": 75.0}, "RPBE against rev-vdW-DF2": {"on_each_member's_sign": {"agree": 0, "disagree": 0, "too_close_to_tell": 3}, "on_each_pair's_order": {"agree": 0, "disagree": 0, "too_close_to_tell": 3}, "mean_difference": -242.0, "mean_absolute_difference_as_percent_of_the_mean_size": 100.0, "mean_absolute_difference_in_changes_between_members_as_percent_of_their_mean_size": 100.0}}}]}